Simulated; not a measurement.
{"series": "Ordered monolayers: R–NH₂ → RNH₂*; bare Co(0001); 4.76 molecules per nm²", "what_changes": "the tail", "about": "These values are gathered from the members' own records, and the series may have further members that aren't given here. A pair of members is compared in the methods that have both. The methods disagree on it if two put it in opposite orders, each by more than any stated margin, and it's otherwise too close to tell if one is within that margin. Signs are counted likewise. A percentage is null where the mean size is within the margin. Agreement between methods doesn't show that they're right.", "quantities": [{"quantity": "the energy of the equation, per molecule, in eV", "methods_and_checks": ["Plane-wave PAW DFT in VASP 6.6.1, at 0 K with no vibrations. rev-vdW-DF2 relaxed the structures, and r²SCAN+rVV10, optB88-vdW and BEEF-vdW are single points on those. These calculations missed our marks against measured monolayers, as their changes of work function are off by 69 to 87%, mostly too negative, and their energies are unchecked. A second, harder search of 55 random layers found a packing over 0.1 eV lower for 3 of them, by up to 0.3 eV (16%). It moved their changes of work function, which depend strongly on the packing, by about 0.14 eV (12%) on average, and by up to 1.6 eV."], "members": [{"member": "R = butyl", "rev-vdW-DF2": -1.04, "r²SCAN+rVV10": -1.05, "optB88-vdW": -1.17, "BEEF-vdW": -0.68}, {"member": "R = phenyl", "note": "Not every molecule has a bond to the face, going by distances. A ring has leant over, and binds the metal through its own carbons, so its values are unlike an upright layer's, which in BEEF-vdW is often the lower.", "rev-vdW-DF2": -1.15, "r²SCAN+rVV10": -0.95, "optB88-vdW": -1.12, "BEEF-vdW": -0.29}, {"member": "R = octyl", "rev-vdW-DF2": -1.37, "r²SCAN+rVV10": -1.39, "optB88-vdW": -1.64, "BEEF-vdW": -0.86}, {"member": "R = dodecyl", "rev-vdW-DF2": -1.7, "r²SCAN+rVV10": -1.73, "optB88-vdW": -2.12, "BEEF-vdW": -1.15}, {"member": "R = octadecyl", "rev-vdW-DF2": -2.21, "r²SCAN+rVV10": -2.26, "optB88-vdW": -2.84, "BEEF-vdW": -1.52}], "agreement": {"margin": 0.1, "all methods": {"on_each_member's_sign": {"agree": 5, "disagree": 0}, "on_each_pair's_order": {"agree": 9, "disagree": 1}}, "r²SCAN+rVV10 against rev-vdW-DF2": {"on_each_member's_sign": {"agree": 5, "disagree": 0}, "on_each_pair's_order": {"agree": 9, "disagree": 0, "too_close_to_tell": 1}, "mean_difference": 0.018, "mean_absolute_difference_as_percent_of_the_mean_size": 4.1, "mean_absolute_difference_in_changes_between_members_as_percent_of_their_mean_size": 18.0}, "optB88-vdW against rev-vdW-DF2": {"on_each_member's_sign": {"agree": 5, "disagree": 0}, "on_each_pair's_order": {"agree": 9, "disagree": 0, "too_close_to_tell": 1}, "mean_difference": -0.284, "mean_absolute_difference_as_percent_of_the_mean_size": 19.8, "mean_absolute_difference_in_changes_between_members_as_percent_of_their_mean_size": 55.7}, "BEEF-vdW against rev-vdW-DF2": {"on_each_member's_sign": {"agree": 5, "disagree": 0}, "on_each_pair's_order": {"agree": 9, "disagree": 1}, "mean_difference": 0.594, "mean_absolute_difference_as_percent_of_the_mean_size": 39.8, "mean_absolute_difference_in_changes_between_members_as_percent_of_their_mean_size": 40.8}}}, {"quantity": "the change of work function, in eV", "methods_and_checks": ["Plane-wave PAW DFT in VASP 6.6.1, at 0 K with no vibrations. rev-vdW-DF2 relaxed the structures, and r²SCAN+rVV10, optB88-vdW and BEEF-vdW are single points on those. These calculations missed our marks against measured monolayers, as their changes of work function are off by 69 to 87%, mostly too negative, and their energies are unchecked. A second, harder search of 55 random layers found a packing over 0.1 eV lower for 3 of them, by up to 0.3 eV (16%). It moved their changes of work function, which depend strongly on the packing, by about 0.14 eV (12%) on average, and by up to 1.6 eV."], "members": [{"member": "R = butyl", "rev-vdW-DF2": -2.98, "r²SCAN+rVV10": -3.06, "optB88-vdW": -2.98, "BEEF-vdW": -2.87}, {"member": "R = phenyl", "note": "Not every molecule has a bond to the face, going by distances. A ring has leant over, and binds the metal through its own carbons, so its values are unlike an upright layer's, which in BEEF-vdW is often the lower.", "rev-vdW-DF2": -2.77, "r²SCAN+rVV10": -2.88, "optB88-vdW": -2.74, "BEEF-vdW": -2.61}, {"member": "R = octyl", "rev-vdW-DF2": -2.98, "r²SCAN+rVV10": -3.1, "optB88-vdW": -2.97, "BEEF-vdW": -2.9}, {"member": "R = dodecyl", "rev-vdW-DF2": -2.96, "r²SCAN+rVV10": -3.04, "optB88-vdW": -2.96, "BEEF-vdW": -2.88}, {"member": "R = octadecyl", "rev-vdW-DF2": -2.97, "r²SCAN+rVV10": -3.06, "optB88-vdW": -2.95, "BEEF-vdW": -2.88}], "agreement": {"margin": 0.3, "all methods": {"on_each_member's_sign": {"agree": 5, "disagree": 0}, "on_each_pair's_order": {"agree": 0, "disagree": 0, "too_close_to_tell": 10}}, "r²SCAN+rVV10 against rev-vdW-DF2": {"on_each_member's_sign": {"agree": 5, "disagree": 0}, "on_each_pair's_order": {"agree": 0, "disagree": 0, "too_close_to_tell": 10}, "mean_difference": -0.096, "mean_absolute_difference_as_percent_of_the_mean_size": 3.3, "mean_absolute_difference_in_changes_between_members_as_percent_of_their_mean_size": null}, "optB88-vdW against rev-vdW-DF2": {"on_each_member's_sign": {"agree": 5, "disagree": 0}, "on_each_pair's_order": {"agree": 0, "disagree": 0, "too_close_to_tell": 10}, "mean_difference": 0.012, "mean_absolute_difference_as_percent_of_the_mean_size": 0.4, "mean_absolute_difference_in_changes_between_members_as_percent_of_their_mean_size": null}, "BEEF-vdW against rev-vdW-DF2": {"on_each_member's_sign": {"agree": 5, "disagree": 0}, "on_each_pair's_order": {"agree": 0, "disagree": 0, "too_close_to_tell": 10}, "mean_difference": 0.104, "mean_absolute_difference_as_percent_of_the_mean_size": 3.5, "mean_absolute_difference_in_changes_between_members_as_percent_of_their_mean_size": null}}}]}